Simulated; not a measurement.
{"property": "nucleation of a metal on a surface: a small cluster, flat against heaped", "metal": "Mn", "atoms": 6, "substrate": "monolayer WSe₂", "series": ["Mn clusters on monolayer WSe₂, by the number of atoms", "Clusters of 6 atoms on monolayer WSe₂, by the metal", "Clusters of 6 Mn atoms, by the substrate"], "slab": "It's one free-standing layer. Its cell has 48 atoms.", "method": "Plane-wave PAW DFT in our DFT code, with a dipole correction, a 2×2 k-mesh and 0.03 eV of Gaussian smearing, from which the energies are extrapolated to none. r²SCAN+rVV10 (cutoff 510 eV) chose the structures. PBEsol (420 eV) and rev-vdW-DF2 (420 eV) relaxed those again wherever they give a value, with no wider search. Each of these has its own lattice constant. HSE06+D3(BJ) (420 eV) gives single points on r²SCAN+rVV10's structures. In our DFT code each final energy had a search for lower electronic states with collinear spins, which doesn't try every magnetic order. There is no spin–orbit, zero-point or thermal term, and no vibrations were calculated. The free atom is in each method's lowest state, which needn't be the real atom's.", "search": "The learned potentials PET-MAD-S v1.6.0 and PET-OMat-S v1.0.0 (with D3) and a third one relaxed 490 random, grown and altered starts, and any that split or came within 4.3 Å of its periodic image was dropped. r²SCAN+rVV10 at 450 eV on a 1×1 k-mesh shifted off Γ began to relax 21 of their low structures, and went on with 8, of which 2 had the full settings. A potential also chose some of the relaxations' steps, but every structure here ends on DFT's own forces (at most 0.06 eV/Å, or 0.08 in the other relaxed methods).", "definitions": "A cluster is heaped if an atom sits on top of others, or stands over 1.2 Å above one and clearly further from the slab, so an upright one counts. Any other is called flat, and can be tilted, puckered or even three-dimensional. Either may be a saddle. One under which a bond of the slab has parted counts apart, as reacted. Reactions, alloying and defects weren't searched for. But for their difference, the energies are of the lower of flat and heaped, and a positive binding is a gain.", "known_errors": "This method missed our own marks against measurements. In r²SCAN+rVV10, dimers' binding on metals had a median error of 47% (0.09 eV; always guessing the measured median gives 34%), too strong in 6 of 14, with the right sign in 10 of 11 changes over 0.1 eV. Lone atoms' binding, nearly all on metals, had a median error of 26% (0.53 eV; always guessing the measured median gives 15%), too strong in 21 of 26, with the right sign in 48 of 62 changes over 0.1 eV. Whether the flat cluster of six is the lower gave the observed wetting in 50 of 59 pairs, and wrongly said 'wets' in 9 and 'does not wet' in 0, while guessing that metals alone are wetted gets 50. No nitride, silica or passivated face was among these. A search of twice the effort from another seed, on 25 random pairs of this sort, ended over 0.1 eV lower for 8 of 129 structures and as much higher for 1 (by at most 1.2 eV, or 11% of that one's binding against free atoms). It found 6 forms that the first hadn't, and missed 3. With a denser mesh (and a metal one layer thicker) or a wider sheet, the binding per atom of 12 clusters of four against free atoms moved by at most 0.09 eV (2%). Heaped less flat moved by at most 0.11 eV (10% of its mean size), but for one case whose new search missed the lowest heap, by 2.0 eV.", "doubts": ["Some of these results are doubtful; see the notes after them."], "note": "Its flat form's atoms differ in height by 1.0 Å, so that form isn't a level layer.", "energies_eV": {"heaped less flat, for the whole cluster (positive if flat is lower)": {"r²SCAN+rVV10": -0.16, "PBEsol": -0.85, "rev-vdW-DF2": -0.68, "HSE06+D3(BJ)": 0.04}, "binding per atom, against lone adatoms": {"r²SCAN+rVV10": 1.05, "HSE06+D3(BJ)": 0.84}, "binding of the last atom, against a lone adatom": {"r²SCAN+rVV10": 1.22}, "binding per atom, against free atoms": {"r²SCAN+rVV10": 1.58, "PBEsol": 2.17, "rev-vdW-DF2": 1.73, "HSE06+D3(BJ)": 1.28}, "binding against two clusters, of 4 and 2 atoms": {"r²SCAN+rVV10": 1.85, "PBEsol": 2.73, "rev-vdW-DF2": 2.43, "HSE06+D3(BJ)": 1.5}, "binding against two clusters, of 3 and 3 atoms": {"r²SCAN+rVV10": 1.72, "PBEsol": 2.59, "rev-vdW-DF2": 2.37}}, "agreement_on_the_sign": {"heaped less flat, for the whole cluster (positive if flat is lower)": "too close to tell, as a value is within 0.05 eV of zero", "binding per atom, against lone adatoms": "all 4 methods agree"}, "structures_in_r²SCAN+rVV10": {"surface_cell_ang": [[13.2, 0.0], [6.6, 11.43]], "flat": {"shape": "three-dimensional", "raised_atoms": 0, "distances_between_neighbours_ang": [2.56, 2.58, 2.68, 2.68, 2.69, 2.7, 2.73, 2.73, 2.79], "each_atom's_nearest_in_the_slab_ang": ["Se 2.74", "Se 2.77, Se 2.92", "Se 2.95", "Se 2.57, Se 2.64, Se 2.71", "Se 2.64", "Se 2.58, Se 2.62, Se 2.64"], "heights_over_the_clean_slab's_highest_atom_but_H_ang": [2.73, 2.32, 2.68, 1.82, 2.53, 1.77], "largest_move_of_a_slab_atom_but_H_ang": 0.08, "bader_charge_e": 1.58, "atoms'_Hirshfeld_moments_muB": [4.2, 4.6, -4.4, 4.3, -4.6, -4.3], "moment_of_the_cell_muB": 0.0, "highest_filled_and_lowest_empty_level_on_the_mesh_from_the_vacuum_eV": [-3.82, -3.53], "binding_within_the_cluster_lifted_off_and_frozen_eV": 6.19, "binding_of_that_frozen_cluster_to_the_slab_eV": 3.11, "distance_to_its_periodic_image_ang": 6.5, "atoms_from_its_middle_ang": ["Mn -1.16 0.51 0.42", "Mn 0.95 2.20 0.01", "Mn 1.24 -0.45 0.37", "Mn -1.72 2.84 -0.49", "Mn -0.89 -2.15 0.22", "Mn 1.57 -2.95 -0.54"], "nearest_slab_atoms_ang": ["Se -0.08 3.68 -2.29", "Se 3.23 -2.02 -2.28", "Se 1.53 -4.92 -2.27", "Se -3.44 3.69 -2.30", "Se -0.14 -2.02 -2.31", "Se -1.75 0.77 -2.24", "Se 1.52 0.77 -2.30"]}, "heaped": {"shape": "three-dimensional", "raised_atoms": 2, "distances_between_neighbours_ang": [2.55, 2.55, 2.57, 2.65, 2.67, 2.67, 2.74, 2.75, 2.82, 2.86, 2.88, 3.27], "each_atom's_nearest_in_the_slab_ang": ["Se 2.63", "Se 4.20", "Se 4.23", "Se 2.61, Se 2.67, Se 2.68", "Se 2.64, Se 2.65, Se 2.66", "Se 2.65, Se 2.71"], "heights_over_the_clean_slab's_highest_atom_but_H_ang": [2.52, 4.09, 4.16, 1.83, 1.88, 2.09], "largest_move_of_a_slab_atom_but_H_ang": 0.1, "bader_charge_e": 1.45, "atoms'_Hirshfeld_moments_muB": [4.1, -4.8, 4.8, 4.4, -3.9, -4.5], "moment_of_the_cell_muB": 0.0, "highest_filled_and_lowest_empty_level_on_the_mesh_from_the_vacuum_eV": [-3.76, -3.54], "binding_within_the_cluster_lifted_off_and_frozen_eV": 7.39, "binding_of_that_frozen_cluster_to_the_slab_eV": 2.07, "distance_to_its_periodic_image_ang": 9.1, "atoms_from_its_middle_ang": ["Mn -0.55 -1.13 -0.24", "Mn 1.33 -0.43 1.33", "Mn -0.79 1.20 1.40", "Mn 2.05 -1.66 -0.93", "Mn 0.38 1.16 -0.89", "Mn -2.41 0.86 -0.67"], "nearest_slab_atoms_ang": ["Se 3.70 -0.74 -2.74", "Se 0.26 -0.77 -2.72", "Se -1.28 2.13 -2.70", "Se 2.01 2.13 -2.74", "Se 2.00 -3.65 -2.73", "Se -2.94 -0.80 -2.75", "Se -4.58 2.09 -2.75"]}}, "states_in_HSE06+D3(BJ)": {"flat": {"moment_of_the_cell_muB": 0.0, "highest_filled_and_lowest_empty_level_on_the_mesh_from_the_vacuum_eV": [-3.69, -3.23]}, "heaped": {"moment_of_the_cell_muB": 0.0, "highest_filled_and_lowest_empty_level_on_the_mesh_from_the_vacuum_eV": [-3.68, -3.31]}, "clean slab": {"band_edges_from_the_vacuum_on_a_3x3_mesh_through_Gamma_eV": [-5.48, -3.44]}, "D3's_part_of_heaped_less_flat_which_can_jump_with_coordination_eV": 0.34}, "lone_adatom": {"binding_against_the_free_atom_eV": {"r²SCAN+rVV10": 0.53, "PBEsol": 0.8, "HSE06+D3(BJ)": 0.44}, "in_r²SCAN+rVV10": {"each_atom's_nearest_in_the_slab_ang": ["Se 2.68, Se 2.68, Se 2.72"], "heights_over_the_clean_slab's_highest_atom_but_H_ang": [1.9], "largest_move_of_a_slab_atom_but_H_ang": 0.06, "bader_charge_e": 0.56, "atoms'_Hirshfeld_moments_muB": [5.2], "moment_of_the_cell_muB": 5.0, "highest_filled_and_lowest_empty_level_on_the_mesh_from_the_vacuum_eV": [-3.72, -3.46]}}, "free_atom's_unpaired_electrons": {"r²SCAN+rVV10": 5.0, "PBEsol": 5.0, "rev-vdW-DF2": 5.0, "HSE06+D3(BJ)": 5.0, "r²SCAN+rVV10 in VASP": 5.0}, "clean_slab_in_r²SCAN+rVV10": {"band_edges_from_the_vacuum_on_a_3x3_mesh_through_Gamma_eV": [-5.35, -3.64]}, "other_runs": "Those of the lone adatom, the clean slab and the other references are in this pair's record of two atoms, and each smaller cluster's in its own.", "notes_on_the_results": {"doubts": ["The program questioned the state or energy of the flat cluster of 5 in r²SCAN+rVV10 (unconfirmed_state), the flat cluster of 5 in rev-vdW-DF2 (unconfirmed_state), the flat cluster in HSE06+D3(BJ) (unconfirmed_state), the heaped cluster in r²SCAN+rVV10 (unconfirmed_state) and the heaped cluster in HSE06+D3(BJ) (dispersion_reference_change)."]}, "run_times": ["relaxations with a learned potential, and not DFT, 5 runs (54 atoms): 1 to 24 s each on one shared H100.", "search for a cluster's structures on the learned potential PET-MAD-S v1.6.0 (54 atoms): 461 s on 8 vCPUs (Intel Xeon).", "search for a cluster's structures on the learned potential PET-OMat-S v1.0.0 (54 atoms): 233 s on 8 vCPUs (Intel Xeon).", "r²SCAN+rVV10 points of a first look at a cluster, in our DFT code, 8 runs (54 atoms): 224 to 1,091 s each on 8 vCPUs (AMD EPYC, Intel Xeon).", "r²SCAN+rVV10 points of a first look at a cluster (first steps chosen on PET-MAD-S v1.6.0, corrected to them), in our DFT code, 9 runs (54 atoms): 265 to 2,802 s each on 8 vCPUs (AMD EPYC, AMD EPYC 9755, Intel Xeon).", "r²SCAN+rVV10 points of a first look at a cluster (first steps chosen on PET-OMat-S v1.0.0, corrected to them), in our DFT code, 4 runs (54 atoms): 206 to 787 s each on 8 vCPUs (AMD EPYC, Intel Xeon).", "r²SCAN+rVV10 points that relax a cluster (first steps chosen on PET-OMat-S v1.0.0, corrected to them), in our DFT code, 4 runs (54 atoms): 99 to 1,124 s each on 8 vCPUs (AMD EPYC, Intel Xeon).", "r²SCAN+rVV10 points that relax a cluster, in our DFT code, 4 runs (54 atoms): 206 to 363 s each on 8 vCPUs (AMD EPYC, Intel Xeon).", "r²SCAN+rVV10 points that relax a cluster, with the search for lower states (first steps chosen on PET-OMat-S v1.0.0, corrected to them), in our DFT code, 2 runs (54 atoms): 1,650 to 2,312 s each on 16 vCPUs (AMD EPYC, Intel Xeon 6975P-C).", "PBEsol points that relax a cluster, with the search for lower states (first steps chosen on PET-OMat-S v1.0.0, corrected to them), in our DFT code, 2 runs (54 atoms): 1,190 to 2,026 s each on 16 vCPUs (Intel Xeon).", "rev-vdW-DF2 points that relax a cluster, with the search for lower states (first steps chosen on PET-OMat-S v1.0.0, corrected to them), in our DFT code, 2 runs (54 atoms): 583 to 2,059 s each on 16 vCPUs (AMD EPYC, Intel Xeon).", "HSE06+D3(BJ) single point of a cluster on its slab, with the search for lower states, in our DFT code, 2 runs (54 atoms): 2,641 to 3,700 s each on 32 vCPUs (AMD EPYC, Intel Xeon).", "r²SCAN+rVV10 single points of a cluster lifted off its slab, with the search for lower states, in our DFT code, 2 runs (6 atoms): 956 to 1,463 s each on 8 vCPUs (Intel Xeon)."]}